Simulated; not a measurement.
{"material": "amorphous Si₇₀Sc₂₂Al₈ oxide", "family": "silicate, aluminate and oxynitride glasses", "design": {"Al": 8, "Mg": 0, "Sr": 0, "La": 0, "Y": 0, "Sc": 22, "Ta": 0, "Ti": 0, "nitrogen": 0}, "nominal_atomic_percent": {"Si": 24.56, "Sc": 7.72, "Al": 2.81, "O": 64.91}, "method": "One small cell of this glass, which a learned potential quenched from the melt. r²SCAN in the DFT code relaxed the atoms without spin, in a cell whose volume the potential had set, and HSE06 was run on the result. A gap lies between a cell's highest filled and lowest empty levels at Γ, so tail and defect states count. The formation energy is from the elements' crystals and O₂ and N₂ molecules, with no correction. The quench is many orders of magnitude faster than any real melt's, and the glass has no hydrogen or pores, so a deposited film may be denser or lighter. This composition may crystallise or unmix when it is really melted.", "check_against_measurements": "None of these values has been checked against measurements.", "atoms_in_the_cell": {"Al": 3, "O": 53, "Sc": 7, "Si": 19}, "shows_crystalline_order": false, "formation_energy_ev_per_atom": -3.094, "r2scan_gap_ev": 4.229, "hse06_gap_ev": 5.653, "relaxation": {"converged": true, "steps": 8, "energy_change_ev": -0.127, "largest_force_left_ev_per_angstrom": 0.018}, "structure_from_the_learned_potential": {"cubic_cell_side_angstrom": 10.519, "positions_angstrom": {"Al": [[4.881, 8.993, 4.08], [9.285, 2.601, 2.844], [10.241, 7.813, 2.894]], "O": [[0.283, 1.846, 3.45], [4.066, 2.034, 9.628], [5.61, 2.372, 2.973], [3.142, 8.932, 3.912], [0.68, 7.277, 1.547], [5.896, 0.819, 7.711], [1.728, 8.471, 6.238], [9.412, 6.411, 3.444], [0.22, 5.143, 6.964], [7.751, 5.372, 9.962], [8.444, 3.756, 7.275], [8.068, 1.342, 3.364], [9.36, 1.498, 5.955], [9.948, 3.707, 9.69], [8.474, 9.234, 5.603], [0.365, 6.709, 9.372], [7.041, 5.369, 3.931], [3.819, 1.479, 6.22], [1.643, 2.22, 0.027], [7.868, 1.635, 9.11], [4.445, 4.593, 9.34], [9.575, 2.165, 1.111], [5.204, 6.21, 7.43], [1.7, 0.358, 4.913], [6.781, 8.306, 7.533], [5.857, 10.257, 3.27], [5.859, 7.211, 9.757], [4.65, 9.971, 10.41], [3.85, 4.0, 6.81], [9.223, 7.302, 7.409], [2.536, 0.043, 9.005], [8.451, 4.14, 2.075], [6.078, 5.875, 1.515], [0.449, 8.897, 4.057], [4.198, 8.545, 8.331], [3.001, 2.41, 3.409], [1.68, 2.873, 5.517], [8.743, 9.893, 8.047], [2.048, 2.416, 7.981], [10.121, 8.952, 10.492], [2.287, 8.358, 10.246], [7.906, 7.643, 0.76], [6.152, 2.815, 0.066], [3.92, 3.567, 1.26], [5.367, 7.384, 3.634], [9.302, 3.88, 4.263], [9.119, 9.184, 2.421], [7.975, 10.231, 0.093], [2.644, 6.044, 7.967], [6.32, 1.405, 5.322], [4.565, 4.76, 3.417], [5.004, 9.632, 5.732], [10.29, 0.998, 9.438]], "Sc": [[9.485, 10.492, 4.508], [10.101, 3.491, 6.08], [7.741, 1.926, 7.012], [9.331, 5.372, 8.419], [8.078, 3.48, 0.15], [1.038, 6.962, 7.371], [5.909, 0.817, 9.754]], "Si": [[5.516, 7.601, 8.213], [1.708, 1.818, 4.204], [5.716, 5.919, 3.14], [6.452, 1.163, 3.657], [3.986, 5.231, 7.889], [1.876, 9.214, 4.831], [2.511, 1.607, 9.309], [8.751, 8.994, 0.876], [8.846, 0.327, 9.314], [8.538, 5.091, 3.436], [3.436, 9.302, 9.566], [2.902, 2.723, 6.642], [0.036, 2.344, 10.339], [4.267, 3.275, 2.821], [0.78, 7.762, 0.021], [5.175, 0.587, 6.269], [8.322, 8.606, 7.083], [4.65, 3.398, 10.372], [6.882, 6.512, 0.247]]}}, "structure_relaxed_by_dft": {"cubic_cell_side_angstrom": 10.519, "positions_angstrom": {"Al": [[4.852, 8.998, 4.057], [9.298, 2.619, 2.87], [10.253, 7.828, 2.898]], "O": [[0.295, 1.881, 3.492], [4.06, 2.032, 9.642], [5.632, 2.415, 3.001], [3.116, 8.92, 3.876], [0.686, 7.307, 1.54], [5.877, 0.784, 7.726], [1.722, 8.463, 6.236], [9.428, 6.421, 3.456], [0.216, 5.124, 6.983], [7.736, 5.369, 9.961], [8.472, 3.74, 7.251], [8.068, 1.355, 3.385], [9.342, 1.485, 5.969], [9.908, 3.657, 9.69], [8.457, 9.226, 5.596], [0.357, 6.705, 9.367], [7.031, 5.378, 3.919], [3.834, 1.493, 6.23], [1.624, 2.214, 0.012], [7.883, 1.601, 9.087], [4.455, 4.601, 9.357], [9.578, 2.146, 1.135], [5.228, 6.209, 7.442], [1.746, 0.369, 4.908], [6.762, 8.327, 7.506], [5.832, 10.289, 3.271], [5.868, 7.249, 9.758], [4.64, 9.967, 10.387], [3.881, 4.008, 6.825], [9.19, 7.27, 7.39], [2.548, 0.055, 8.968], [8.481, 4.155, 2.083], [6.073, 5.853, 1.505], [0.431, 8.932, 4.075], [4.177, 8.529, 8.311], [3.017, 2.415, 3.41], [1.708, 2.887, 5.528], [8.762, 9.86, 8.038], [2.061, 2.45, 7.995], [10.095, 8.941, 10.453], [2.268, 8.371, 10.198], [7.921, 7.608, 0.787], [6.161, 2.816, 0.048], [3.936, 3.557, 1.267], [5.375, 7.399, 3.601], [9.274, 3.892, 4.287], [9.126, 9.186, 2.414], [7.96, 10.202, 0.081], [2.668, 6.046, 7.978], [6.33, 1.387, 5.347], [4.542, 4.785, 3.426], [4.966, 9.637, 5.713], [10.298, 0.954, 9.462]], "Sc": [[9.454, 10.47, 4.516], [10.102, 3.475, 6.076], [7.74, 1.927, 7.007], [9.341, 5.379, 8.383], [8.08, 3.528, 0.184], [1.074, 6.951, 7.377], [5.897, 0.803, 9.747]], "Si": [[5.512, 7.611, 8.211], [1.73, 1.828, 4.221], [5.708, 5.929, 3.133], [6.452, 1.177, 3.676], [4.007, 5.241, 7.899], [1.878, 9.216, 4.827], [2.508, 1.61, 9.305], [8.751, 8.977, 0.869], [8.845, 0.288, 9.308], [8.545, 5.114, 3.447], [3.428, 9.301, 9.538], [2.92, 2.739, 6.655], [0.014, 2.308, 10.35], [4.274, 3.297, 2.832], [0.773, 7.763, 0.007], [5.17, 0.567, 6.279], [8.314, 8.584, 7.079], [4.658, 3.396, 10.375], [6.87, 6.512, 0.247]]}}, "run_times": ["a learned potential's quench at 7 K/ps in LAMMPS, 4 melts to a run, 4 runs (399 atoms): 3,560 to 4,091 s each on 4 vCPUs (AMD EPYC).", "a learned potential's quench of 6 small cells in LAMMPS (80 atoms): 179 s on 4 vCPUs (AMD EPYC).", "r²SCAN relaxation, 6 runs (77 to 82 atoms): 65 to 81 s each on 16 vCPUs (Intel Xeon).", "r²SCAN single point, 6 runs (77 to 82 atoms): 7 to 13 s each on 16 vCPUs (Intel Xeon).", "HSE06 single point, 6 runs (77 to 82 atoms): 14 to 32 s each on 16 vCPUs (Intel Xeon)."]}